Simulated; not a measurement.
{"material": "P6₃/mmc Zr₃Al₃C₅(0001) on P6₃/mmc BN(0001)", "family": "metals on semiconductors and insulators", "design": {"substrate": "BN", "film": "Zr3Al3C5", "fit": 1}, "method": "One abrupt interface between two stoichiometric slabs in vacuum, at 0 K, with the film strained to the substrate. Indices are on the axes of each space group's standard setting. Each crystal was relaxed beforehand in r²SCAN+rVV10 in VASP. The learned potential PET-MAD ranked its faces and endings, and with D3 chose the arrangement, and but for magnetic metals and some other magnets set the film's thinning and inner displacements and each slab's far face, which DFT holds as they are. r²SCAN+rVV10 in our DFT code (PAW, 480 eV, dipole correction) relaxed up to 6 Å on each side of the interface, and the same atoms of each slab alone, for up to three pairs of endings. The values are those of the pair with the highest work of separation less the cost of its two cuts, which is the potential's less what the bare slabs gain in DFT. Band edges are those of the unstrained bulk crystals in HSE06, plus any spin–orbit shift from r²SCAN in VASP, lined up by the atoms' potentials in each slab's middle, and followed to the interface along any field there.", "check_against_measurements": {"summary": "The barriers were compared with published measurements on 249 pairs, whatever face was measured and with a pair's two barriers related by its measured gap, and were 0.45 eV off for electrons and 0.53 for holes (root mean square), with the largest misses on wide gaps. Their differences between two substrates under one metal beat predicting none, though for electrons only narrowly without the gaps of over 5 eV, but those between two metals on one substrate didn't: they were 0.44 eV off against 0.38, though 70% of those measured at 0.2 eV or more had the right sign. The works were compared with those of 62 pairs, mostly from liquid drops on ceramics or glass and then raised by 28% (the median by which the solid metals' calculated surface energies exceed their liquids' measured surface tensions), and were 0.76 J/m² too high on average, most of all on nitrides, SiC and diamond, and their differences were worse than predicting none (1.04 against 0.54 J/m²). The dipole is unchecked. Where two metals' barriers were calculated to differ by 0.65 eV or more, the measured difference was typically a third of that, so a ranking of metals is the calculation's, and may not hold in real contacts. The 25 electron barriers that were calculated at 0.6 eV or less, with 1.5 eV or more for holes, were 0.5 eV too low on average. About a fifth of the library was added after this comparison: most of its magnets, ordered alloys and semimetals, every crystal of over 24 atoms, and those with Pr, Nd or a noble gas. Eleven electron barriers with those metals, seven of them Cr's, were then 0.77 eV off, or 0.43 without Cr on BN, which was 2.2 eV too low. Three more were stopped unfinished.", "properties": {"electron barrier": {"bar": "missed, with an error in a change of substrate of 0.63 eV, against a bar of 0.40 and 1.31 for predicting no change", "least_change_taken_as_resolved": "0.65 eV"}, "hole barrier": {"bar": "missed, with an error in a change of substrate of 0.80 eV, against a bar of 0.40 and 1.71 for predicting no change", "least_change_taken_as_resolved": "0.8 eV"}}, "failed": {"a barrier's change between two metals on one substrate": "an error of 0.44 eV, against a bar of 0.40 and 0.38 for predicting no change", "work of separation": "an error in a change of 1.04 J/m², against a bar of 0.45 and 0.54 for predicting no change"}}, "known_limit": "Against measurements of liquid metals on crystals with a gap, this method's works of separation did worse than predicting no change. They are those of ideal, clean faces, and can be many times the measured ones, above all on diamond, SiC and nitrides.", "warnings": ["Nothing tests how far the two crystals would react in time, or whether this interface could be grown. Other faces, endings or oxygen contents can give very different values."], "caution": "Some of these results are doubtful; see the notes after them.", "substrate": {"formula": "BN", "space_group": "P6_3/mmc", "lattice_lengths_A": [2.502, 2.502, 6.471], "face": "(0001)", "cells_in_the_ending": 1, "outer_planes_before_relaxing": "BN, BN at 3.2 Å", "on_the_relaxed_bare_face": "each element's outermost atom lies at a depth of 0.0 Å for B and 0.0 Å for N", "hse06_gap_eV": 5.52, "r2scan_rvv10_gap_without_spin_orbit_coupling_eV": 4.72, "spin_orbit_coupling_included": false, "bare_ionisation_energy_eV": 6.58, "bare_electron_affinity_eV": 1.07}, "film": {"formula": "Zr3Al3C5", "space_group": "P6_3/mmc", "lattice_lengths_A": [3.344, 3.344, 27.586], "face": "(0001)", "cells_in_the_ending": 1, "outer_planes_before_relaxing": "AlC, Al at 2.0 Å, C at 2.7 Å", "on_the_relaxed_bare_face": "each element's outermost atom lies at a depth of 0.0 Å for Al, 0.2 Å for C and 4.5 Å for Zr", "note": "The lattice lengths are the unstrained crystal's, and the bare levels the strained film's.", "bare_work_function_eV": 4.34}, "fit": "4 cells of Zr₃Al₃C₅(0001) on 7 of BN(0001), with [2-1-10] along [5-4-10], in 38.0 Å² and 128 atoms; the film is strained by −1.0% and −1.0% in the plane and +0.7% along its normal", "values": {"electron_barrier_eV": 2.94, "hole_barrier_eV": 2.58, "work_of_separation_J_per_m2": 0.38, "shortest_distance_across_A": 3.39, "interface_dipole_eV": 0.33}, "standard_errors": {}, "definitions": {"electron_barrier_eV": "The substrate's conduction edge less the Fermi level.", "hole_barrier_eV": "The Fermi level less the substrate's valence edge.", "work_of_separation_J_per_m2": "The energy to part the interface into two relaxed slabs, with the film still strained.", "shortest_distance_across_A": "The shortest distance between an atom of the substrate and one of the film.", "interface_dipole_eV": "How far joining raises the film's levels against the substrate's, from where a common vacuum level puts them."}, "search": ["the learned potential PET-MAD, with D3's dispersion, relaxed 32 placings of 2 pairs of endings, and has a work of separation of 0.27 J/m² for this one", "BN ends, before relaxing and in one cell of its face, in BN, BN at 3.2 Å", "Zr₃Al₃C₅ ends, before relaxing and in one cell of its face, in AlC, Al at 2.0 Å, C at 2.7 Å"], "other_endings": ["in the same DFT with Zr₃Al₃C₅ ending in Al, C at 0.7 Å, Zr at 2.3 Å, which ranks 0.03 J/m² behind: electron barrier 1.04 eV, hole barrier 4.48 eV, dipole +0.84 eV and work of separation 0.36 J/m², with a bare work function of 2.94 eV for Zr₃Al₃C₅ and Al–N nearest across (its joined cell's furthest atom, of C, moved 0.13 Å)"], "bonding": "shortest distance across 3.39 Å (Al–N, the film's atom first); contacts within 1.17 times their covalent radii and 0.7 Å of both atoms' shortest: none", "structure": {"cell_A": [[-1.251, 6.501, 0.0], [-5.005, -4.334, 0.0], [0.0, 0.0, 46.08]], "symbols": "B N B N B N B N B N B N B N B N B N B N B N B N B N B N B N B N B N B N B N B N B N B N B N B N B N B N B N B N B N B N B N B N B N B N B N B N B N B N B N B N B N B N Al C Zr C Zr C Zr C Al Al C Al C Zr C Zr C Zr C Al Al C Al C Zr C Zr C Zr C Al Al C Al C Zr C Zr C Zr C Al Al C", "substrate_atoms": 84, "positions_from_the_learned_potential_A": [[-3.74, -0.72, 6.95], [-2.49, -1.44, 6.95], [-2.51, -1.45, 10.27], [-3.76, -0.73, 10.27], [-3.75, -0.72, 13.64], [-2.5, -1.44, 13.64], [-2.5, -1.44, 16.88], [-3.75, -0.72, 16.88], [-3.74, -0.72, 20.23], [-2.49, -1.44, 20.23], [-2.5, -1.44, 23.58], [-3.75, -0.72, 23.58], [-4.99, 1.44, 6.95], [-3.74, 0.72, 6.95], [-3.76, 0.71, 10.27], [-5.01, 1.44, 10.27], [-5.0, 1.44, 13.64], [-3.75, 0.72, 13.64], [-3.75, 0.72, 16.88], [-5.0, 1.44, 16.88], [-5.0, 1.45, 20.23], [-3.74, 0.73, 20.23], [-3.75, 0.73, 23.58], [-5.01, 1.45, 23.61], [-2.49, 1.44, 6.95], [-1.23, 0.72, 6.95], [-1.26, 0.71, 10.27], [-2.51, 1.44, 10.27], [-2.5, 1.44, 13.64], [-1.25, 0.72, 13.64], [-1.25, 0.72, 16.88], [-2.5, 1.44, 16.88], [-2.49, 1.45, 20.22], [-1.24, 0.73, 20.22], [-1.25, 0.73, 23.55], [-2.5, 1.45, 23.55], [-3.74, 3.61, 6.95], [-2.49, 2.89, 6.95], [-2.51, 2.88, 10.27], [-3.76, 3.6, 10.27], [-3.75, 3.61, 13.64], [-2.5, 2.89, 13.64], [-2.5, 2.89, 16.88], [-3.75, 3.61, 16.88], [-3.74, 3.61, 20.23], [-2.49, 2.89, 20.22], [-2.5, 2.89, 23.55], [-3.76, 3.62, 23.57], [-4.99, -2.89, 6.95], [-4.99, 2.89, 6.95], [-5.01, 2.88, 10.27], [-5.01, -2.9, 10.27], [-5.0, -2.89, 13.64], [-5.0, 2.89, 13.64], [-5.0, 2.89, 16.88], [-5.0, -2.89, 16.88], [-5.0, -2.89, 20.23], [-5.0, 2.89, 20.23], [-5.01, 2.89, 23.58], [-5.01, -2.88, 23.54], [-1.23, 3.61, 6.95], [-4.99, -1.44, 6.95], [-5.01, -1.45, 10.27], [-1.26, 3.6, 10.27], [-1.25, 3.61, 13.64], [-5.0, -1.44, 13.64], [-5.0, -1.44, 16.88], [-1.25, 3.61, 16.88], [-1.24, 3.61, 20.22], [-5.0, -1.44, 20.22], [-5.01, -1.44, 23.56], [-1.25, 3.62, 23.55], [-1.23, -0.72, 6.95], [-1.23, 5.06, 6.95], [-1.26, 5.05, 10.27], [-1.26, -0.73, 10.27], [-1.25, -0.72, 13.64], [-1.25, 5.06, 13.64], [-1.25, 5.06, 16.88], [-1.25, -0.72, 16.88], [-1.24, -0.72, 20.23], [-1.24, 5.06, 20.23], [-1.25, 5.06, 23.58], [-1.25, -0.72, 23.57], [-3.73, -0.01, 39.13], [-4.36, -1.82, 38.68], [-2.48, -1.46, 36.9], [-3.73, -0.01, 35.67], [-4.36, -1.82, 34.27], [-2.48, -1.46, 32.88], [-3.73, -0.01, 31.55], [-4.36, -1.82, 30.13], [-2.48, -1.46, 29.24], [-4.36, -1.82, 27.09], [-2.48, -1.46, 27.27], [-4.36, 3.24, 39.13], [-4.98, 1.43, 38.68], [-3.11, 1.79, 36.9], [-4.36, 3.24, 35.67], [-4.98, 1.43, 34.27], [-3.1, 1.79, 32.88], [-4.36, 3.24, 31.55], [-4.98, 1.43, 30.13], [-3.11, 1.79, 29.24], [-4.99, 1.43, 27.09], [-3.11, 1.79, 27.27], [-1.23, 2.16, 39.13], [-1.85, 0.35, 38.68], [-4.98, -3.62, 36.9], [-1.23, 2.15, 35.67], [-1.85, 0.35, 34.27], [-4.98, -3.62, 32.88], [-1.23, 2.15, 31.55], [-1.85, 0.35, 30.13], [-4.98, -3.62, 29.24], [-1.86, 0.35, 27.09], [-4.99, -3.63, 27.27], [-1.85, 5.41, 39.13], [-2.48, 3.6, 38.68], [-5.61, -0.37, 36.9], [-1.85, 5.4, 35.67], [-2.48, 3.6, 34.27], [-5.61, -0.37, 32.88], [-1.85, 5.4, 31.55], [-2.48, 3.6, 30.13], [-5.61, -0.37, 29.24], [-2.48, 3.6, 27.09], [-5.61, -0.38, 27.27]], "relaxed_positions_A": [[-3.74, -0.72, 6.95], [-2.49, -1.44, 6.95], [-2.51, -1.45, 10.27], [-3.76, -0.73, 10.27], [-3.75, -0.72, 13.64], [-2.5, -1.44, 13.64], [-2.5, -1.44, 16.88], [-3.75, -0.72, 16.88], [-3.75, -0.72, 20.22], [-2.49, -1.44, 20.22], [-2.5, -1.44, 23.58], [-3.75, -0.72, 23.57], [-4.99, 1.44, 6.95], [-3.74, 0.72, 6.95], [-3.76, 0.71, 10.27], [-5.01, 1.44, 10.27], [-5.0, 1.44, 13.64], [-3.75, 0.72, 13.64], [-3.75, 0.72, 16.88], [-5.0, 1.44, 16.88], [-5.0, 1.45, 20.22], [-3.75, 0.72, 20.22], [-3.75, 0.72, 23.58], [-5.0, 1.45, 23.61], [-2.49, 1.44, 6.95], [-1.23, 0.72, 6.95], [-1.26, 0.71, 10.27], [-2.51, 1.44, 10.27], [-2.5, 1.44, 13.64], [-1.25, 0.72, 13.64], [-1.25, 0.72, 16.88], [-2.5, 1.44, 16.88], [-2.49, 1.45, 20.22], [-1.24, 0.72, 20.22], [-1.25, 0.73, 23.55], [-2.5, 1.44, 23.54], [-3.74, 3.61, 6.95], [-2.49, 2.89, 6.95], [-2.51, 2.88, 10.27], [-3.76, 3.6, 10.27], [-3.75, 3.61, 13.64], [-2.5, 2.89, 13.64], [-2.5, 2.89, 16.88], [-3.75, 3.61, 16.88], [-3.75, 3.61, 20.22], [-2.49, 2.89, 20.22], [-2.5, 2.89, 23.55], [-3.75, 3.61, 23.57], [-4.99, -2.89, 6.95], [-4.99, 2.89, 6.95], [-5.01, 2.88, 10.27], [-5.01, -2.9, 10.27], [-5.0, -2.89, 13.64], [-5.0, 2.89, 13.64], [-5.0, 2.89, 16.88], [-5.0, -2.89, 16.88], [-5.0, -2.89, 20.22], [-5.0, 2.89, 20.22], [-5.0, 2.89, 23.58], [-5.0, -2.89, 23.55], [-1.23, 3.61, 6.95], [-4.99, -1.44, 6.95], [-5.01, -1.45, 10.27], [-1.26, 3.6, 10.27], [-1.25, 3.61, 13.64], [-5.0, -1.44, 13.64], [-5.0, -1.44, 16.88], [-1.25, 3.61, 16.88], [-1.24, 3.61, 20.22], [-5.0, -1.44, 20.22], [-5.0, -1.44, 23.55], [-1.25, 3.61, 23.55], [-1.23, -0.72, 6.95], [-1.23, 5.06, 6.95], [-1.26, 5.05, 10.27], [-1.26, -0.73, 10.27], [-1.25, -0.72, 13.64], [-1.25, 5.06, 13.64], [-1.25, 5.06, 16.88], [-1.25, -0.72, 16.88], [-1.24, -0.72, 20.22], [-1.24, 5.06, 20.22], [-1.25, 5.06, 23.58], [-1.25, -0.72, 23.57], [-3.73, -0.01, 39.08], [-4.36, -1.82, 38.63], [-2.48, -1.46, 36.85], [-3.73, -0.01, 35.62], [-4.36, -1.82, 34.22], [-2.48, -1.46, 32.83], [-3.73, -0.01, 31.51], [-4.36, -1.82, 30.08], [-2.48, -1.46, 29.19], [-4.36, -1.82, 27.01], [-2.48, -1.45, 27.22], [-4.36, 3.24, 39.08], [-4.98, 1.43, 38.63], [-3.11, 1.79, 36.85], [-4.36, 3.24, 35.62], [-4.98, 1.43, 34.22], [-3.11, 1.79, 32.83], [-4.36, 3.24, 31.51], [-4.98, 1.43, 30.08], [-3.11, 1.79, 29.19], [-4.98, 1.43, 26.99], [-3.11, 1.8, 27.22], [-1.23, 2.16, 39.08], [-1.86, 0.35, 38.63], [-4.99, -3.62, 36.85], [-1.23, 2.15, 35.62], [-1.86, 0.35, 34.22], [-4.98, -3.62, 32.83], [-1.23, 2.16, 31.5], [-1.86, 0.35, 30.08], [-4.98, -3.63, 29.19], [-1.86, 0.35, 27.01], [-4.98, -3.62, 27.22], [-1.86, 5.41, 39.08], [-2.48, 3.6, 38.63], [-5.61, -0.37, 36.85], [-1.86, 5.4, 35.62], [-2.48, 3.6, 34.22], [-5.61, -0.37, 32.83], [-1.86, 5.41, 31.51], [-2.48, 3.6, 30.08], [-5.61, -0.37, 29.19], [-2.48, 3.6, 27.01], [-5.61, -0.37, 27.22]], "largest_force_eV_per_A": 0.015}, "notes_on_the_results": {"warnings": ["Zr₃Al₃C₅ has few states at its Fermi level, which its faces, strain or doping can therefore move, and it's calculated without spin–orbit coupling."]}, "run_times": ["structure search with the learned potential PET-MAD and D3 (128 atoms): 826 s on 16 vCPUs (AMD EPYC).", "r²SCAN+rVV10 potentials and edges of a bulk crystal in our DFT code (4 atoms): 3 s on 16 vCPUs (AMD EPYC).", "HSE06 band edges of a bulk crystal in our DFT code (4 atoms): 4 s on 16 vCPUs (AMD EPYC).", "r²SCAN+rVV10 relaxation of a slab in our DFT code, 5 runs (44 to 128 atoms): 33 to 779 s each on 16 vCPUs (AMD EPYC, Intel Xeon).", "r²SCAN+rVV10 single point of a slab in our DFT code, 2 runs (128 atoms): 231 to 263 s each on 60 vCPUs (AMD EPYC).", "r²SCAN+rVV10 single point of a slab in our DFT code, 3 runs (44 to 84 atoms): 81 to 154 s each on 16 vCPUs (AMD EPYC)."]}